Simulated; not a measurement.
{"formula": "Ti3Ga2Al", "space_group": "Cmmm", "property": "plasma frequency and Fermi velocity", "method": {"name": "r²SCAN", "program": "The DFT code and BoltzTraP2 26.3.1", "known_error": "In our tests on 28 metals, its plasma frequencies missed the measured ones by 13% in the median and were mostly too high, most of all in the magnets Fe and FeSn, at 1.7 and 2.6 times the measured."}, "notes": ["BoltzTraP2 interpolated the bands from 342 irreducible k-points. The sums over the Fermi surface are at 300 K, without spin–orbit coupling. The plasma frequency is Drude's, unscreened. All electrons are taken to have one mean free path λ, which isn't calculated. Correlations that make electrons heavier are left out."], "structure": {"cell": {"a": 3.952, "b": 11.873, "c": 3.996}, "sites": [["Ti", "2a", 0, 0, 0], ["Ti", "4i", 0, 0.3324, 0], ["Ga", "4j", 0, 0.1644, 0.5], ["Al", "2c", 0.5, 0, 0.5]], "relaxed_in": "r²SCAN", "starting_structure": "a guess, made by putting other elements into another crystal's structure, and relaxing or resizing it with learned potentials"}, "values": {"plasma_frequency_eV": 4.86, "rms_fermi_velocity_1e5_m_per_s": 4.74, "resistivity_times_mean_free_path_1e-16_ohm_m2": 10.2, "lowest_plasma_frequency_eV": 4.35, "highest_plasma_frequency_eV": 5.14, "resistivity_times_mean_free_path_along_best_axis_1e-16_ohm_m2": 9.37, "resistivity_times_mean_free_path_along_worst_axis_1e-16_ohm_m2": 12.4}, "ground_state": {"method": "r²SCAN", "program": "dft", "energy_above_hull_meV_per_atom": 6, "magnetic_order": "none"}, "notes_on_the_results": {"notes": ["The plasma frequency is 5.14 eV along b, 5.06 along a and 4.35 along c, with a root mean square of 4.86. On their own k-mesh, these sums have 0.63 states per eV and atom at the Fermi level.", "The resistivity times λ is 9.37 × 10⁻¹⁶ Ω m² along a, 9.38 along b and 12.4 along c, with a harmonic mean of 10.2."]}, "run_times": {"this_property": ["r²SCAN single point with band energies, 2 runs (6 atoms, 480 k-points): 9 s (bands at 136 k-points) and 18 s (bands at 320 k-points) on 4 vCPUs (AMD EPYC).", "r²SCAN single point with band energies (6 atoms, 480 k-points, bands at 342 k-points): 6 s on 16 vCPUs (AMD EPYC).", "BoltzTraP2, band interpolation and Boltzmann transport, 2 runs (6 atoms, 7 bands): 6 s (136 irreducible k-points) and 8 s (342 irreducible k-points) on 4 vCPUs (AMD EPYC).", "Together these used 4.3 vCPU-minutes."]}}